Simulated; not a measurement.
{"material": "Pm-3m HfRu(110) on Pna2₁ BeSiN₂(010)", "family": "metals on semiconductors and insulators", "design": {"substrate": "BeSiN2", "film": "HfRu", "fit": 1}, "method": "One abrupt interface between two stoichiometric slabs in vacuum, at 0 K, with the film strained to the substrate. Each crystal was relaxed beforehand in r²SCAN+rVV10 in VASP. The learned potential PET-MAD ranked its faces and endings, and with D3 chose the arrangement, and but for a ferromagnet set the film's thinning and inner displacements and each slab's far face, which DFT holds as they are. r²SCAN+rVV10 in our DFT code (PAW, 480 eV, dipole correction) relaxed up to 6 Å on each side of the interface, and the same atoms of each slab alone, for up to three pairs of endings. The values are those of the pair with the highest work of separation less what its two cuts cost in the potential. Band edges are those of the unstrained bulk crystals in HSE06, plus any spin–orbit shift from r²SCAN in VASP, lined up by the atoms' potentials in each slab's middle, and followed to the interface along any field there.", "check_against_measurements": {"summary": "The barriers were compared with published measurements on 249 pairs, whatever face was measured and with a pair's two barriers related by its measured gap, and were 0.45 eV off for electrons and 0.53 for holes (root mean square), with the largest misses on wide gaps. Their differences between two substrates under one metal beat predicting none, though for electrons only narrowly without the gaps of over 5 eV, but those between two metals on one substrate didn't: they were 0.44 eV off against 0.38, though 70% of those measured at 0.2 eV or more had the right sign. The works were compared with those of 62 pairs, mostly from liquid drops on ceramics or glass and then raised by 28% (the median by which the solid metals' calculated surface energies exceed their liquids' measured surface tensions), and were 0.76 J/m² too high on average, most of all on nitrides, SiC and diamond, and their differences were worse than predicting none (1.04 against 0.54 J/m²). The dipole is unchecked. Where two metals' barriers were calculated to differ by 0.65 eV or more, the measured difference was typically a third of that, so a ranking of metals is the calculation's, and may not hold in real contacts. The 25 electron barriers that were calculated at 0.6 eV or less, with 1.5 eV or more for holes, were 0.5 eV too low on average. About a fifth of the library was added after this comparison: most of its magnets, ordered alloys and semimetals, every crystal of over 24 atoms, and those with Pr, Nd or a noble gas. Eleven electron barriers with those metals, seven of them Cr's, were then 0.77 eV off, or 0.43 without Cr on BN, which was 2.2 eV too low. Three more were stopped unfinished.", "properties": {"electron barrier": {"bar": "missed, with an error in a change of substrate of 0.63 eV, against a bar of 0.40 and 1.31 for predicting no change", "least_change_taken_as_resolved": "0.65 eV"}, "hole barrier": {"bar": "missed, with an error in a change of substrate of 0.80 eV, against a bar of 0.40 and 1.71 for predicting no change", "least_change_taken_as_resolved": "0.8 eV"}}, "failed": {"a barrier's change between two metals on one substrate": "an error of 0.44 eV, against a bar of 0.40 and 0.38 for predicting no change", "work of separation": "an error in a change of 1.04 J/m², against a bar of 0.45 and 0.54 for predicting no change"}}, "known_limit": "Against measurements of liquid metals on crystals with a gap, this method's works of separation did worse than predicting no change. They are those of ideal, clean faces, and can be many times the measured ones, above all on diamond, SiC and nitrides. Where a line on other endings gives only their values, their warnings weren't printed. Such an ending may have a field, charge in its bands, next to no gap or rearranged atoms, as about half of those in a test of junctions did.", "warnings": ["Nothing tests whether the two crystals would react, or whether this interface could be grown. Other faces, endings or oxygen contents can give very different values."], "substrate": {"formula": "BeSiN2", "space_group": "Pna2_1", "lattice_lengths_A": [4.969, 5.739, 4.672], "face": "(010)", "cells_in_the_ending": 1, "outer_planes_before_relaxing": "BeSiN₂, BeSiN₂ at 1.5 Å, BeSiN₂ at 2.9 Å", "hse06_gap_eV": 6.5, "spin_orbit_coupling_included": false, "bare_ionisation_energy_eV": 7.73, "bare_electron_affinity_eV": 1.23}, "film": {"formula": "HfRu", "space_group": "Pm-3m", "lattice_lengths_A": [3.219, 3.219, 3.219], "face": "(110)", "cells_in_the_ending": 1, "outer_planes_before_relaxing": "HfRu, HfRu at 2.3 Å", "bare_work_function_eV": 4.4}, "fit": "3 cells of HfRu(110) on 2 of BeSiN₂(010), with [1-10] along [001], in 46.4 Å² and 132 atoms; the film is strained by +2.9% and +2.6% in the plane and −2.2% along its normal", "values": {"electron_barrier_eV": 2.79, "hole_barrier_eV": 3.71, "work_of_separation_J_per_m2": 2.94, "shortest_distance_across_A": 2.12, "interface_dipole_eV": 0.38}, "standard_errors": {"work_of_separation_J_per_m2": 0.02, "electron_barrier_eV": 0.05, "hole_barrier_eV": 0.05, "interface_dipole_eV": 0.09, "shortest_distance_across_A": 0.06}, "definitions": {"electron_barrier_eV": "The substrate's conduction edge less the Fermi level.", "hole_barrier_eV": "The Fermi level less the substrate's valence edge.", "work_of_separation_J_per_m2": "The energy to part the interface into two relaxed slabs, with the film still strained.", "shortest_distance_across_A": "The shortest distance between an atom of the substrate and one of the film.", "interface_dipole_eV": "How far joining raises the film's levels against the substrate's, from where a common vacuum level puts them.", "standard_errors": "Rough allowances for tied endings, a field in a slab or charge in r²SCAN's bands. They aren't statistical, and leave out the method's own error."}, "search": ["the learned potential PET-MAD, with D3's dispersion, relaxed 32 placings of 2 pairs of endings, and has a work of separation of 3.15 J/m² for this one", "BeSiN₂ ends, before relaxing and in one cell of its face, in BeSiN₂, BeSiN₂ at 1.5 Å, BeSiN₂ at 2.9 Å", "HfRu ends, before relaxing and in one cell of its face, in HfRu, HfRu at 2.3 Å"], "other_endings": ["in the same DFT with BeSiN₂ ending in another arrangement of the same planes, which ranks 0.01 J/m² behind: electron barrier 2.70 eV, hole barrier 3.81 eV, dipole +0.56 eV and work of separation 2.98 J/m²", "another pair of endings ties with the first, in this ranking or in the potential's alone, so its values could have come first"], "bonding": "shortest distance across 2.12 Å (Hf–N, the film's atom first); contacts within 1.17 times their covalent radii and 0.7 Å of both atoms' shortest: Hf–N 8.6 per nm² at 2.12–2.76 Å, Ru–N 6.5 per nm² at 2.31–2.52 Å, Ru–Si 4.3 per nm² at 2.36–2.45 Å, Hf–Be 6.5 per nm² at 2.55–2.92 Å, Ru–Be 2.2 per nm² at 2.61 Å, Hf–Si 4.3 per nm² at 2.62–2.91 Å", "structure": {"cell_A": [[4.672, 0.0, 0.0], [0.0, 9.939, 0.0], [0.0, 0.0, 43.2]], "symbols": "N Be Si N N Si Be N N Be Si N N Si Be N N Be Si N N Si Be N N Be Si N N Si Be N N Be Si N N Si Be N N Be Si N N Si Be N N Be Si N N Si Be N N Be Si N N Si Be N N Be Si N N Si Be N N Be Si N N Si Be N N Be Si N N Si Be N N Be Si N N Si Be N Hf Ru Hf Ru Hf Ru Hf Ru Hf Ru Hf Ru Hf Ru Hf Ru Hf Ru Hf Ru Hf Ru Hf Ru Hf Ru Hf Ru Hf Ru Hf Ru Hf Ru Hf Ru", "substrate_atoms": 96, "positions_from_the_learned_potential_A": [[2.99, 2.1, 7.12], [4.55, 1.94, 7.33], [2.26, 0.67, 7.38], [0.62, 0.46, 7.19], [2.94, 4.57, 8.52], [0.01, 4.54, 8.53], [2.35, 2.93, 8.48], [0.57, 2.9, 8.57], [0.56, 0.41, 9.98], [2.33, 0.41, 10.03], [0.0, 2.06, 10.0], [2.93, 2.09, 10.01], [0.59, 2.88, 11.41], [2.34, 2.91, 11.42], [0.0, 4.56, 11.42], [2.9, 4.55, 11.44], [2.9, 2.06, 12.84], [0.0, 2.07, 12.86], [2.34, 0.42, 12.86], [0.59, 0.39, 12.87], [2.93, 4.58, 14.27], [0.0, 4.55, 14.29], [2.34, 2.89, 14.29], [0.56, 2.91, 14.31], [0.56, 0.42, 15.71], [2.34, 0.41, 15.72], [0.0, 2.06, 15.73], [2.93, 2.09, 15.74], [0.59, 2.88, 17.14], [2.34, 2.91, 17.16], [0.0, 4.56, 17.16], [2.9, 4.55, 17.18], [2.9, 2.07, 18.58], [4.67, 2.08, 18.57], [2.34, 0.43, 18.57], [0.6, 0.4, 18.57], [2.92, 4.59, 20.04], [4.66, 4.55, 20.02], [2.31, 2.91, 20.02], [0.55, 2.91, 20.04], [0.61, 0.45, 21.34], [2.37, 0.45, 21.42], [4.61, 2.05, 21.42], [2.88, 2.11, 21.47], [0.49, 2.84, 22.86], [2.22, 2.87, 22.91], [4.66, 4.51, 22.82], [2.91, 4.49, 23.12], [2.99, 7.07, 7.12], [4.55, 6.91, 7.33], [2.26, 5.64, 7.38], [0.62, 5.42, 7.19], [2.94, 9.53, 8.52], [0.01, 9.51, 8.53], [2.35, 7.9, 8.48], [0.57, 7.87, 8.57], [0.56, 5.38, 9.98], [2.33, 5.38, 10.03], [0.0, 7.03, 10.0], [2.93, 7.06, 10.01], [0.59, 7.85, 11.41], [2.34, 7.88, 11.42], [0.0, 9.53, 11.42], [2.9, 9.52, 11.44], [2.9, 7.03, 12.84], [0.0, 7.04, 12.86], [2.34, 5.39, 12.86], [0.59, 5.36, 12.87], [2.93, 9.55, 14.27], [0.0, 9.52, 14.29], [2.34, 7.86, 14.29], [0.56, 7.88, 14.31], [0.56, 5.39, 15.71], [2.34, 5.38, 15.72], [0.0, 7.03, 15.73], [2.93, 7.06, 15.74], [0.59, 7.85, 17.14], [2.34, 7.88, 17.16], [0.0, 9.53, 17.16], [2.9, 9.52, 17.18], [2.9, 7.03, 18.58], [0.0, 7.03, 18.57], [2.34, 5.39, 18.6], [0.59, 5.36, 18.62], [2.94, 9.54, 19.97], [0.01, 9.51, 19.95], [2.34, 7.86, 20.0], [0.57, 7.86, 20.04], [0.57, 5.37, 21.47], [2.34, 5.37, 21.55], [0.02, 7.01, 21.45], [2.95, 7.02, 21.54], [0.63, 7.94, 22.78], [2.37, 8.03, 22.85], [4.67, 9.41, 22.47], [3.09, 9.58, 22.75], [1.36, 9.81, 36.08], [3.7, 1.53, 35.9], [3.7, 9.81, 33.87], [1.36, 1.53, 33.84], [1.36, 9.81, 31.59], [3.7, 1.53, 31.59], [3.67, 9.81, 29.36], [1.35, 1.52, 29.36], [1.29, 9.81, 27.08], [3.68, 1.52, 27.11], [3.46, 9.83, 24.83], [1.42, 1.68, 24.93], [1.36, 3.19, 36.08], [3.7, 4.84, 35.9], [3.7, 3.19, 33.87], [1.36, 4.84, 33.84], [1.36, 3.19, 31.59], [3.7, 4.84, 31.59], [3.72, 3.18, 29.38], [1.4, 4.84, 29.38], [1.43, 3.19, 27.13], [3.77, 4.86, 27.12], [3.87, 3.25, 24.9], [1.44, 4.85, 25.0], [1.36, 6.5, 36.08], [3.7, 8.15, 35.9], [3.7, 6.5, 33.87], [1.36, 8.15, 33.84], [1.36, 6.5, 31.59], [3.7, 8.16, 31.59], [3.71, 6.5, 29.37], [1.34, 8.16, 29.36], [1.39, 6.48, 27.11], [3.65, 8.14, 27.09], [3.75, 6.39, 24.83], [1.34, 8.04, 24.98]], "relaxed_positions_A": [[2.99, 2.1, 7.12], [4.55, 1.94, 7.33], [2.26, 0.67, 7.38], [0.62, 0.46, 7.19], [2.94, 4.57, 8.52], [0.01, 4.54, 8.53], [2.35, 2.93, 8.48], [0.57, 2.9, 8.57], [0.56, 0.41, 9.98], [2.33, 0.41, 10.03], [0.0, 2.06, 10.0], [2.93, 2.09, 10.01], [0.59, 2.88, 11.41], [2.34, 2.91, 11.42], [0.0, 4.56, 11.42], [2.9, 4.55, 11.44], [2.9, 2.06, 12.84], [0.0, 2.07, 12.86], [2.34, 0.42, 12.86], [0.59, 0.39, 12.87], [2.93, 4.58, 14.27], [0.0, 4.55, 14.29], [2.34, 2.89, 14.29], [0.56, 2.91, 14.31], [0.56, 0.42, 15.71], [2.34, 0.41, 15.72], [0.0, 2.06, 15.73], [2.93, 2.09, 15.74], [0.59, 2.88, 17.14], [2.34, 2.91, 17.16], [0.0, 4.56, 17.16], [2.9, 4.55, 17.18], [2.9, 2.07, 18.58], [4.67, 2.08, 18.59], [2.34, 0.43, 18.58], [0.59, 0.4, 18.58], [2.92, 4.59, 20.05], [4.66, 4.54, 20.04], [2.31, 2.91, 20.04], [0.54, 2.91, 20.05], [0.62, 0.45, 21.36], [2.38, 0.45, 21.44], [4.61, 2.05, 21.44], [2.87, 2.11, 21.46], [0.48, 2.86, 22.87], [2.22, 2.86, 22.93], [4.65, 4.54, 22.86], [2.88, 4.5, 23.1], [2.99, 7.07, 7.12], [4.55, 6.91, 7.33], [2.26, 5.64, 7.38], [0.62, 5.42, 7.19], [2.94, 9.53, 8.52], [0.01, 9.51, 8.53], [2.35, 7.9, 8.48], [0.57, 7.87, 8.57], [0.56, 5.38, 9.98], [2.33, 5.38, 10.03], [0.0, 7.03, 10.0], [2.93, 7.06, 10.01], [0.59, 7.85, 11.41], [2.34, 7.88, 11.42], [0.0, 9.53, 11.42], [2.9, 9.52, 11.44], [2.9, 7.03, 12.84], [0.0, 7.04, 12.86], [2.34, 5.39, 12.86], [0.59, 5.36, 12.87], [2.93, 9.55, 14.27], [0.0, 9.52, 14.29], [2.34, 7.86, 14.29], [0.56, 7.88, 14.31], [0.56, 5.39, 15.71], [2.34, 5.38, 15.72], [0.0, 7.03, 15.73], [2.93, 7.06, 15.74], [0.59, 7.85, 17.14], [2.34, 7.88, 17.16], [0.0, 9.53, 17.16], [2.9, 9.52, 17.18], [2.9, 7.03, 18.58], [0.0, 7.03, 18.59], [2.34, 5.39, 18.61], [0.59, 5.36, 18.62], [2.94, 9.54, 19.98], [0.02, 9.5, 19.98], [2.35, 7.86, 20.03], [0.57, 7.86, 20.04], [0.57, 5.37, 21.48], [2.34, 5.36, 21.59], [0.03, 7.02, 21.48], [2.95, 7.02, 21.55], [0.64, 7.95, 22.79], [2.38, 8.03, 22.88], [4.71, 9.45, 22.56], [3.1, 9.59, 22.76], [1.34, 9.85, 36.08], [3.68, 1.56, 35.9], [3.68, 9.85, 33.87], [1.34, 1.56, 33.84], [1.34, 9.85, 31.59], [3.68, 1.57, 31.59], [3.64, 9.84, 29.36], [1.33, 1.56, 29.37], [1.24, 9.84, 27.09], [3.66, 1.57, 27.13], [3.39, 9.89, 24.85], [1.39, 1.75, 24.95], [1.34, 3.22, 36.08], [3.68, 4.88, 35.9], [3.68, 3.22, 33.87], [1.34, 4.88, 33.84], [1.34, 3.22, 31.59], [3.68, 4.88, 31.59], [3.7, 3.22, 29.39], [1.36, 4.88, 29.39], [1.41, 3.23, 27.16], [3.75, 4.89, 27.15], [3.85, 3.3, 24.94], [1.39, 4.89, 25.03], [1.34, 6.53, 36.08], [3.68, 8.19, 35.9], [3.68, 6.54, 33.87], [1.34, 8.19, 33.84], [1.34, 6.53, 31.59], [3.68, 8.19, 31.59], [3.69, 6.54, 29.39], [1.33, 8.2, 29.37], [1.36, 6.52, 27.15], [3.63, 8.19, 27.11], [3.73, 6.42, 24.9], [1.33, 8.04, 24.99]], "largest_force_eV_per_A": 0.043}, "run_times": ["structure search with the learned potential PET-MAD and D3 (132 atoms): 292 s on 16 vCPUs (Intel Xeon).", "r²SCAN+rVV10 potentials and edges of a bulk crystal in our DFT code (16 atoms): 6 s on 16 vCPUs (AMD EPYC).", "HSE06 band edges of a bulk crystal in our DFT code (16 atoms): 7 s on 16 vCPUs (AMD EPYC).", "r²SCAN+rVV10 relaxation of a slab in our DFT code, 5 runs (36 to 132 atoms): 33 to 428 s each on 16 vCPUs (AMD EPYC, Intel Xeon).", "r²SCAN+rVV10 single point of a slab in our DFT code, 5 runs (36 to 132 atoms): 41 to 344 s each on 16 vCPUs (AMD EPYC, Intel Xeon)."]}